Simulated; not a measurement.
{"series": "Interstitials at the 1/2⟨111⟩ screw dislocation in Fe", "what_changes": "the defect", "about": "These values are gathered from the members' own records, and the series may have further members that aren't given here. A pair of members is compared in the methods that have both. The methods disagree on it if two put it in opposite orders, each by more than any stated margin, and it's otherwise too close to tell if one is within that margin. Signs are counted likewise. A percentage is null where the mean size is within the margin. Agreement between methods doesn't show that they're right.", "quantities": [{"quantity": "the binding energy at the best place found, in eV (positive for attraction)", "methods_and_checks": ["Plane-wave PAW DFT, on periodic arrays of dislocations 1 to 4 nm apart. PBEsol relaxed the structures, or RPBE those of Fe, Co and Ni, and the other methods are single points. This kind of calculation narrowly missed its check against measurements. r²SCAN gave 9 of 13 bindings within a factor of 1.5 (median error 18%), while H in Al, N in Fe, O in Ta and Ag in Al were 36 to 70% too weak. Differences between like cases had 13 of 16 signs right, but a median error of 53%, where 50% was allowed. That covers only the hosts Al, Fe, Ni, Cu, Ag, Ta and W."], "members": [{"member": "H", "note": "Its record lists doubts.", "RPBE": 0.18, "r²SCAN": 0.1}, {"member": "B", "note": "Its record lists doubts.", "RPBE": 1.14, "r²SCAN": 1.0}, {"member": "C", "note": "Its record lists doubts.", "RPBE": 0.57, "r²SCAN": 0.3}, {"member": "N", "note": "Its record lists doubts.", "RPBE": 0.43, "r²SCAN": 0.19}, {"member": "O", "note": "Its record lists doubts.", "RPBE": 0.61, "r²SCAN": 0.41}], "agreement": {"margin": 0.03, "r²SCAN against RPBE": {"on_each_member's_sign": {"agree": 5, "disagree": 0}, "on_each_pair's_order": {"agree": 10, "disagree": 0}, "mean_difference": -0.186, "mean_absolute_difference_as_percent_of_the_mean_size": 31.7, "mean_absolute_difference_in_changes_between_members_as_percent_of_their_mean_size": 22.9}}}]}